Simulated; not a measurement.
{"formula": "K2Be2O3", "space_group": "P2_1/c", "property": "effective masses", "method": {"name": "r²SCAN without spin–orbit coupling or phonons, as the bare bands' conductivity masses, averaged over each edge's carriers at 300 K", "program": "The DFT code and BoltzTraP2 26.3.1", "known_error": "In our tests against HSE06 with spin–orbit coupling, r²SCAN's mean masses were 8% off for the electrons of 12 semiconductors and 13% off for the holes of nine, which were mostly too light."}, "notes": ["A carrier's mass is the harmonic mean over directions.", "The distance to the next band is the least at one k-point, among the states within 0.1 eV of the edge.", "Coordinates of k are in the reciprocal axes of the conventional cell.", "The remaining notes are on the crystal's structure and ground state.", "The gap in r²SCAN is typically 20 to 30% too narrow, by our tests."], "caution": "The crystal's structure or ground state is in some doubt; see the notes after the results.", "structure": {"cell": {"a": 5.247, "b": 6.746, "c": 5.255, "beta": 94.78}, "sites": [["K", "4e", 0.2571, 0.1168, 0.4729], ["Be", "4e", 0.2123, 0.6587, 0.496], ["O", "2a", 0, 0, 0], ["O", "4e", 0.31, 0.733, 0.2442]], "relaxed_in": "r²SCAN", "starting_structure": "a guess, made by putting other elements into a known structure and scaling its cell"}, "values": {"electron_mass_mₑ": 0.51, "electron_masses_by_direction_mₑ": {"along b": 0.48, "at 3° from a": 0.49, "at 3° from the normal to the ab plane": 0.55}, "electron_density_of_states_mass_mₑ": 0.5, "effective_density_of_conduction_states_at_300_K_per_cm3": 8.9e+18, "conduction_bottom_at": "Γ", "distance_to_the_next_conduction_band_eV": 1.46, "hole_mass_mₑ": 2.3, "hole_masses_by_direction_mₑ": {"at 2° from c": 1.2, "along b": 3.6, "at 2° from the normal to the bc plane": 5.7}, "hole_density_of_states_mass_mₑ": 2.6, "effective_density_of_valence_states_at_300_K_per_cm3": 1.1e+20, "valence_top_at": "zone-boundary point k = (0.5, 0, 0)", "distance_to_the_next_valence_band_eV": 0.15}, "ground_state": {"method": "r²SCAN", "program": "dft", "energy_above_hull_meV_per_atom": 13, "magnetic_order": "none"}, "notes_on_the_results": {"notes": ["The remaining notes are on the crystal's structure and ground state.", "The crystal's relaxation moved far from the starting structure."]}, "run_times": {"this_property": ["r²SCAN single point with band energies, 5 runs (14 atoms, 60 k-points): from 7 s (bands at 92 k-points) to 11 s (bands at 255 k-points) on 16 vCPUs (Intel Xeon), summing to 46 s.", "BoltzTraP2, band interpolation and Boltzmann transport (14 atoms, 4 bands, 594 irreducible k-points): 6 s on 4 vCPUs (AMD EPYC).", "Together these used 13 vCPU-minutes."]}}